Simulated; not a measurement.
{"formula": "VFe2Pt6", "space_group": "Fmmm", "property": "Bader charges", "method": {"name": "r²SCAN, with Bader's analysis of the density", "program": "our DFT code", "known_error": "In our tests on over 100 crystals, our DFT code's and VASP's mean charges of an element differed by 0.01 e in the median, and by about 0.3 e at most, in perchlorates, where our DFT code's match a calculation with all the electrons."}, "notes": ["A Bader charge is not an oxidation state: in a salt it's usually smaller, and in an alloy it also counts how the atoms share the space.", "Our own script averages the atoms' charges, and gives any maximum of the density on a bond between two like atoms of a non-metal or metalloid to those atoms.", "Electrons between the atoms, as in an electride, count as an atom's unless the density has a maximum there.", "The values leave out spin–orbit coupling.", "The remaining notes are on the crystal's structure and ground state.", "r²SCAN can give a metal moments that are too large, or that the real one lacks, and can choose the wrong order."], "structure": {"cell": {"a": 3.88, "b": 11.49, "c": 11.658}, "sites": [["V", "4a", 0, 0, 0], ["Fe", "8i", 0, 0, 0.3355], ["Pt", "8h", 0, 0.3431, 0], ["Pt", "16m", 0, 0.1566, 0.1667]], "relaxed_in": "r²SCAN", "starting_structure": "a guess, made by putting other elements into another crystal's structure, and relaxing or resizing it with learned potentials"}, "values": {"mean_charges_e": {"V": 1.33, "Fe": 0.82, "Pt": -0.5}, "mean_basin_volumes_Å3": {"V": 8.9, "Fe": 9.7, "Pt": 16.9}}, "ground_state": {"method": "r²SCAN", "program": "our DFT code", "energy_above_hull_meV_per_atom": 0, "magnetic_order": "ferrimagnetic"}, "run_times": {"this_property": ["Our DFT code, r²SCAN single point with Bader charges (9 atoms, 648 k-points, spin-polarised): 68 s on 16 vCPUs (AMD EPYC)."]}}